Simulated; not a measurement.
{"material": "F-43m AlSb(110) on P3₂21 SiO₂(01-11)", "family": "junctions of semiconductors and insulators", "design": {"substrate": "SiO2", "film": "AlSb", "fit": 1}, "method": "One abrupt interface between two stoichiometric slabs in vacuum, at 0 K, with the film strained to the substrate. Indices are on the axes of each space group's standard setting. Each crystal was relaxed beforehand in r²SCAN+rVV10 in VASP. The learned potential PET-MAD ranked its faces and endings, and with D3 chose the arrangement, and but for magnetic metals and some other magnets set the film's thinning and inner displacements and each slab's far face, which DFT holds as they are. r²SCAN+rVV10 in our DFT code (PAW, 480 eV, dipole correction) relaxed up to 6 Å on each side of the interface, and the same atoms of each slab alone, for up to three pairs of endings. The values are those of the pair with the highest work of separation less the cost of its two cuts, which is the potential's less what the bare slabs gain in DFT. Band edges are those of the unstrained bulk crystals in HSE06, plus any spin–orbit shift from r²SCAN in VASP, lined up by the atoms' potentials in each slab's middle, and followed to the interface along any field there.", "check_against_measurements": {"summary": "The valence offsets were compared with published measurements on 103 pairs, whatever face was measured, and the conduction offsets on 40, many of them derived from measured gaps. They were 0.91 and 0.93 eV off (root mean square). Half of the valence offsets were within 0.38 eV, but 19 missed by over 1 eV, and the worst by 3.9 eV. Sorted afterwards, those with a face that is said to be made neutral by a partly filled plane, or with a warning of a field, did no better than predicting no change, and those with a gap of over 6 eV were about 1.2 eV off. The work and the dipole are unchecked. About a fifth of the library was added after this comparison: most of its magnets, ordered alloys and semimetals, every crystal of over 24 atoms, and those with Pr, Nd or a noble gas.", "properties": {"valence offset": {"bar": "missed, with a mean error in a change of 0.92 eV, against a bar of 0.35 and 1.76 for predicting no change", "least_change_taken_as_resolved": "0.95 eV"}, "conduction offset": {"bar": "missed, with a mean error in a change of 0.70 eV, against a bar of 0.35 and 1.42 for predicting no change", "least_change_taken_as_resolved": "0.95 eV"}}}, "known_limit": "Our DFT code often warns that a k-mesh, which is shifted off Γ, lacks the crystal's symmetry. For 107 bulk crystals with that warning, the HSE06 gaps were within 0.1 eV of VASP's. Its effect on the slabs is untested.", "warnings": ["Nothing tests how far the two crystals would react in time, or whether this interface could be grown. Other faces, endings or oxygen contents can give very different values."], "caution": "Some of these results are doubtful; see the notes after them.", "substrate": {"formula": "SiO2", "space_group": "P3_221", "lattice_lengths_A": [4.874, 4.874, 5.383], "face": "(01-11)", "cells_in_the_ending": 1, "outer_planes_before_relaxing": "O, SiO at 0.9 Å, SiO₂ at 1.3 Å, SiO at 1.7 Å", "on_the_relaxed_bare_face": "each element's outermost atom lies at a depth of 0.0 Å for O and 0.9 Å for Si", "hse06_gap_eV": 7.86, "r2scan_rvv10_gap_without_spin_orbit_coupling_eV": 6.59, "spin_orbit_coupling_included": false, "bare_ionisation_energy_eV": 9.21, "bare_electron_affinity_eV": 1.35}, "film": {"formula": "AlSb", "space_group": "F-43m", "lattice_lengths_A": [6.165, 6.165, 6.165], "face": "(110)", "cells_in_the_ending": 1, "outer_planes_before_relaxing": "AlSb, AlSb at 2.2 Å", "on_the_relaxed_bare_face": "each element's outermost atom lies at a depth of 0.0 Å for Sb and 0.8 Å for Al", "note": "The lattice lengths are the unstrained crystal's, and the bare levels the strained film's.", "hse06_gap_eV": 1.55, "r2scan_rvv10_gap_without_spin_orbit_coupling_eV": 1.45, "spin_orbit_coupling_included": true, "bare_ionisation_energy_eV": 4.9, "bare_electron_affinity_eV": 3.35}, "fit": "4 cells of AlSb(110) on 3 of SiO₂(01-11), with [1-12] along [1-213], in 100.0 Å² and 250 atoms; the film is strained by −3.2% and −3.9% in the plane and +2.6% along its normal", "values": {"valence_offset_eV": 3.94, "conduction_offset_eV": -2.37, "work_of_separation_J_per_m2": 0.7, "shortest_distance_across_A": 1.74, "interface_dipole_eV": -0.37, "alignment": "straddling (type I), with the lower conduction edge in AlSb and the higher valence edge in AlSb"}, "standard_errors": {"valence_offset_eV": 0.1, "conduction_offset_eV": 0.1, "interface_dipole_eV": 0.1}, "definitions": {"valence_offset_eV": "The film's valence edge less the substrate's.", "conduction_offset_eV": "The film's conduction edge less the substrate's.", "work_of_separation_J_per_m2": "The energy to part the interface into two relaxed slabs, with the film still strained.", "shortest_distance_across_A": "The shortest distance between an atom of the substrate and one of the film.", "interface_dipole_eV": "How far joining raises the film's levels against the substrate's, from where a common vacuum level puts them.", "standard_errors": "Rough allowances for tied endings, a field in a slab, charge in r²SCAN's bands or a semimetal's gap on the k-mesh. They aren't statistical, and leave out the method's own error."}, "search": ["the learned potential PET-MAD, with D3's dispersion, relaxed 32 placings, and has a work of separation of 0.70 J/m² for this one", "SiO₂ ends, before relaxing and in one cell of its face, in O, SiO at 0.9 Å, SiO₂ at 1.3 Å, SiO at 1.7 Å", "AlSb ends, before relaxing and in one cell of its face, in AlSb, AlSb at 2.2 Å"], "other_endings": [], "bonding": "shortest distance across 1.74 Å (Al–O, the film's atom first); contacts within 1.17 times their covalent radii and 0.7 Å of both atoms' shortest: Al–O 2.0 per nm² at 1.74–1.75 Å, Sb–O 1.0 per nm² at 2.00 Å, Al–Si 1.0 per nm² at 2.49 Å, Sb–Si 2.0 per nm² at 2.58–2.63 Å", "structure": {"cell_A": [[-2.437, 6.84, 0.0], [-12.185, -6.84, 0.0], [0.0, 0.0, 57.6]], "symbols": "O Si O O Si O O Si O O Si O O Si O O Si O O Si O O Si O O Si O O Si O O Si O O Si O O Si O O Si O O Si O O Si O O Si O O Si O O Si O O Si O O Si O O Si O O Si O O Si O O Si O O Si O O Si O O Si O O Si O O Si O O Si O O Si O O Si O O Si O O Si O O Si O O Si O O Si O O Si O O Si O O Si O O Si O O Si O O Si O O Si O O Si O O Si O O Si O O Si O O Si O O Si O O Si O O Si O O Si O Al Sb Al Sb Al Sb Al Sb Al Sb Al Sb Al Sb Al Sb Al Sb Al Sb Al Sb Al Sb Al Sb Al Sb Al Sb Al Sb Al Sb Al Sb Al Sb Al Sb Al Sb Al Sb Al Sb Al Sb Al Sb Al Sb Al Sb Al Sb Al Sb Al Sb Al Sb Al Sb Al Sb Al Sb Al Sb Al Sb Al Sb Al Sb Al Sb Al Sb Al Sb Al Sb Al Sb Al Sb", "substrate_atoms": 162, "positions_from_the_learned_potential_A": [[-3.77, -1.36, 7.12], [-5.94, 0.56, 9.09], [-7.94, 3.47, 7.92], [-4.99, 1.62, 8.39], [-4.58, -2.02, 8.24], [-7.45, 0.99, 8.94], [-3.23, 5.86, 9.03], [-8.44, 2.27, 8.81], [-6.17, 4.31, 9.59], [-8.65, 2.71, 10.37], [-6.15, 4.7, 11.13], [-5.6, 0.84, 11.04], [-2.73, -0.87, 11.41], [-4.7, 2.24, 11.56], [-5.13, -1.7, 11.76], [-5.73, 3.39, 11.99], [-1.28, -0.51, 11.98], [-8.64, 1.92, 12.82], [-1.33, -0.19, 13.56], [-8.62, 2.18, 14.41], [-3.2, -1.73, 14.56], [-7.66, 3.44, 14.73], [-2.26, -0.44, 14.85], [-5.22, 2.52, 14.96], [-8.07, 0.85, 15.13], [-6.18, 3.78, 15.28], [-1.33, -0.68, 16.14], [-6.2, 4.04, 16.88], [-1.31, -0.42, 17.73], [-8.07, 2.51, 17.88], [-5.22, 0.84, 18.05], [-7.14, 3.8, 18.17], [-2.78, -0.09, 18.28], [-3.2, 5.08, 18.45], [-8.62, 1.18, 18.6], [-6.2, 3.55, 19.46], [-8.64, 1.44, 20.2], [-6.18, 3.82, 21.05], [-0.79, -0.13, 21.21], [-5.23, 5.08, 21.38], [-4.6, 1.26, 21.58], [-5.21, -2.7, 21.64], [-5.61, 2.5, 21.79], [-3.73, 5.35, 21.91], [-8.65, 0.99, 22.75], [-3.71, 5.49, 23.51], [-8.52, 1.38, 24.29], [-5.41, 4.2, 25.11], [-7.43, 2.59, 24.42], [-4.41, 5.5, 24.96], [-5.04, 1.61, 25.08], [-2.95, -0.04, 25.03], [-6.13, 2.79, 25.36], [-3.25, 5.55, 26.07], [-13.51, -1.36, 7.12], [-1.07, 0.56, 9.09], [-3.07, 3.47, 7.92], [-12.3, -5.22, 8.39], [-2.14, 4.82, 8.24], [-2.57, 0.99, 8.94], [-10.54, -0.98, 9.03], [-3.56, 2.27, 8.81], [-13.48, -2.53, 9.59], [-3.77, 2.71, 10.37], [-13.46, -2.14, 11.13], [-0.72, 0.84, 11.04], [-12.47, -0.87, 11.41], [-12.01, -4.6, 11.56], [-2.69, 5.14, 11.76], [-13.04, -3.45, 11.99], [-11.03, -0.51, 11.98], [-3.77, 1.92, 12.82], [-11.08, -0.19, 13.56], [-3.74, 2.18, 14.41], [-12.95, -1.73, 14.56], [-2.78, 3.44, 14.73], [-12.01, -0.44, 14.85], [-12.53, -4.32, 14.96], [-3.2, 0.85, 15.13], [-13.49, -3.06, 15.28], [-11.08, -0.68, 16.14], [-13.51, -2.8, 16.88], [-11.05, -0.42, 17.73], [-3.2, 2.51, 17.88], [-0.35, 0.84, 18.05], [-2.26, 3.8, 18.17], [-12.53, -0.09, 18.28], [-10.51, -1.76, 18.45], [-3.74, 1.18, 18.6], [-1.33, 3.55, 19.46], [-3.77, 1.44, 20.2], [-13.47, -3.06, 21.05], [-10.58, -0.04, 21.27], [-12.52, -1.81, 21.44], [-12.02, -5.7, 21.46], [-2.78, 4.1, 21.55], [-12.92, -4.39, 21.78], [-11.06, -1.41, 21.99], [-3.61, 1.26, 22.87], [-11.08, -1.19, 23.59], [-3.54, 1.35, 24.48], [-12.72, -2.59, 25.11], [-2.61, 2.57, 25.05], [-11.83, -1.24, 25.03], [-12.45, -5.21, 24.63], [-12.87, 0.01, 25.12], [-1.05, 2.77, 25.46], [-10.79, -1.05, 26.22], [-8.64, -1.36, 7.12], [-10.82, 0.56, 9.09], [-10.38, -3.37, 7.92], [-9.86, 1.62, 8.39], [-9.45, -2.02, 8.24], [-12.32, 0.99, 8.94], [-5.67, -0.98, 9.03], [-10.88, -4.57, 8.81], [-8.6, -2.53, 9.59], [-11.08, -4.13, 10.37], [-8.59, -2.14, 11.13], [-10.47, 0.84, 11.04], [-7.6, -0.87, 11.41], [-9.58, 2.24, 11.56], [-10.01, -1.7, 11.76], [-8.17, -3.45, 11.99], [-6.15, -0.51, 11.98], [-11.08, -4.92, 12.82], [-6.2, -0.19, 13.56], [-11.05, -4.66, 14.41], [-8.07, -1.73, 14.56], [-10.09, -3.4, 14.73], [-7.14, -0.44, 14.85], [-10.09, 2.52, 14.96], [-12.95, 0.85, 15.13], [-8.62, -3.06, 15.28], [-6.2, -0.68, 16.14], [-8.64, -2.8, 16.88], [-6.18, -0.42, 17.73], [-10.51, -4.33, 17.88], [-10.09, 0.84, 18.05], [-9.57, -3.04, 18.17], [-7.66, -0.09, 18.28], [-5.64, -1.76, 18.45], [-11.05, -5.66, 18.6], [-8.64, -3.29, 19.46], [-11.08, -5.4, 20.2], [-8.58, -2.96, 21.05], [-5.49, -0.09, 21.5], [-7.59, -1.71, 21.39], [-9.61, 1.23, 21.47], [-10.04, -2.61, 21.62], [-8.05, -4.29, 21.77], [-6.14, -1.45, 22.06], [-11.0, -6.04, 22.66], [-6.22, -1.35, 23.67], [-10.94, -5.61, 24.2], [-8.24, -2.53, 24.88], [-9.97, -4.34, 24.39], [-7.17, -1.33, 24.98], [-9.91, 1.81, 24.98], [-7.99, 0.08, 25.06], [-8.69, -4.02, 25.35], [-6.42, -1.38, 26.4], [-0.58, -0.13, 49.6], [-2.82, -1.1, 50.48], [-3.78, -0.45, 48.06], [-3.84, 2.17, 47.88], [-2.6, 6.41, 45.67], [-2.66, -1.24, 45.75], [-3.8, -0.45, 43.48], [-3.85, 2.16, 43.48], [-2.58, 6.39, 41.24], [-2.63, -1.26, 41.24], [-3.8, -0.45, 39.01], [-3.85, 2.16, 39.01], [-2.58, 6.39, 36.77], [-2.63, -1.26, 36.77], [-3.8, -0.45, 34.54], [-3.85, 2.16, 34.54], [-2.49, 6.37, 32.19], [-2.56, -1.23, 32.43], [-3.99, -0.39, 30.42], [-3.64, 2.2, 30.37], [-3.17, 6.28, 27.65], [-3.24, -0.96, 28.09], [-5.45, 3.3, 49.6], [-7.7, 2.32, 50.48], [-8.65, 2.97, 48.06], [-6.28, -1.25, 47.88], [-5.04, 2.99, 45.67], [-7.53, 2.18, 45.75], [-8.68, 2.97, 43.48], [-6.29, -1.26, 43.48], [-5.02, 2.97, 41.24], [-7.51, 2.16, 41.24], [-8.68, 2.97, 39.01], [-6.29, -1.26, 39.01], [-5.02, 2.97, 36.77], [-7.51, 2.16, 36.77], [-8.68, 2.97, 34.54], [-6.29, -1.26, 34.54], [-5.05, 3.02, 32.4], [-7.53, 2.18, 32.24], [-8.59, 2.98, 29.89], [-6.44, -1.27, 30.17], [-5.2, 3.49, 28.8], [-7.12, 2.12, 27.73], [-7.89, -0.13, 49.6], [-10.14, -1.1, 50.48], [-11.09, -0.45, 48.06], [-8.71, -4.67, 47.88], [-7.48, -0.43, 45.67], [-9.97, -1.24, 45.75], [-11.11, -0.45, 43.48], [-8.73, -4.68, 43.48], [-7.46, -0.45, 41.24], [-9.94, -1.26, 41.24], [-11.11, -0.45, 39.01], [-8.73, -4.68, 39.01], [-7.46, -0.45, 36.77], [-9.94, -1.26, 36.77], [-11.11, -0.45, 34.54], [-8.73, -4.68, 34.54], [-7.59, -0.44, 32.36], [-10.06, -1.27, 32.26], [-11.19, -0.49, 29.95], [-8.64, -4.72, 29.96], [-7.18, -0.52, 27.72], [-9.77, -1.42, 27.89], [-10.33, -3.55, 49.6], [-12.57, -4.52, 50.48], [-1.34, 2.97, 48.06], [-13.59, -1.25, 47.88], [-9.92, -3.85, 45.67], [-12.4, -4.66, 45.75], [-1.37, 2.97, 43.48], [-13.6, -1.26, 43.48], [-9.9, -3.87, 41.24], [-12.38, -4.68, 41.24], [-1.37, 2.97, 39.01], [-13.6, -1.26, 39.01], [-9.9, -3.87, 36.77], [-12.38, -4.68, 36.77], [-1.37, 2.97, 34.54], [-13.6, -1.26, 34.54], [-9.79, -3.88, 32.23], [-12.28, -4.68, 32.31], [-1.18, 3.01, 30.05], [-13.7, -1.25, 29.8], [-9.73, -4.05, 27.62], [-12.34, -4.79, 27.78]], "relaxed_positions_A": [[-3.77, -1.36, 7.12], [-5.94, 0.56, 9.09], [-7.94, 3.47, 7.92], [-4.99, 1.62, 8.39], [-4.58, -2.02, 8.24], [-7.45, 0.99, 8.94], [-3.23, 5.86, 9.03], [-8.44, 2.27, 8.81], [-6.17, 4.31, 9.59], [-8.65, 2.71, 10.37], [-6.15, 4.7, 11.13], [-5.6, 0.84, 11.04], [-2.73, -0.87, 11.41], [-4.7, 2.24, 11.56], [-5.13, -1.7, 11.76], [-5.73, 3.39, 11.99], [-1.28, -0.51, 11.98], [-8.64, 1.92, 12.82], [-1.33, -0.19, 13.56], [-8.62, 2.18, 14.41], [-3.2, -1.73, 14.56], [-7.66, 3.44, 14.73], [-2.26, -0.44, 14.85], [-5.22, 2.52, 14.96], [-8.07, 0.85, 15.13], [-6.18, 3.78, 15.28], [-1.33, -0.68, 16.14], [-6.2, 4.04, 16.88], [-1.31, -0.42, 17.73], [-8.07, 2.51, 17.88], [-5.22, 0.84, 18.05], [-7.14, 3.8, 18.17], [-2.78, -0.09, 18.28], [-3.2, 5.08, 18.45], [-8.62, 1.18, 18.6], [-6.2, 3.55, 19.46], [-8.64, 1.44, 20.2], [-6.18, 3.81, 21.06], [-0.79, -0.13, 21.2], [-5.23, 5.08, 21.37], [-4.6, 1.26, 21.58], [-5.21, -2.7, 21.63], [-5.61, 2.5, 21.78], [-3.73, 5.35, 21.92], [-8.66, 0.97, 22.74], [-3.71, 5.49, 23.52], [-8.52, 1.37, 24.29], [-5.4, 4.19, 25.1], [-7.43, 2.58, 24.4], [-4.41, 5.49, 24.97], [-5.05, 1.59, 25.07], [-2.96, -0.05, 25.03], [-6.13, 2.78, 25.35], [-3.25, 5.56, 26.08], [-13.51, -1.36, 7.12], [-1.07, 0.56, 9.09], [-3.07, 3.47, 7.92], [-12.3, -5.22, 8.39], [-2.14, 4.82, 8.24], [-2.57, 0.99, 8.94], [-10.54, -0.98, 9.03], [-3.56, 2.27, 8.81], [-13.48, -2.53, 9.59], [-3.77, 2.71, 10.37], [-13.46, -2.14, 11.13], [-0.72, 0.84, 11.04], [-12.47, -0.87, 11.41], [-12.01, -4.6, 11.56], [-2.69, 5.14, 11.76], [-13.04, -3.45, 11.99], [-11.03, -0.51, 11.98], [-3.77, 1.92, 12.82], [-11.08, -0.19, 13.56], [-3.74, 2.18, 14.41], [-12.95, -1.73, 14.56], [-2.78, 3.44, 14.73], [-12.01, -0.44, 14.85], [-12.53, -4.32, 14.96], [-3.2, 0.85, 15.13], [-13.49, -3.06, 15.28], [-11.08, -0.68, 16.14], [-13.51, -2.8, 16.88], [-11.05, -0.42, 17.73], [-3.2, 2.51, 17.88], [-0.35, 0.84, 18.05], [-2.26, 3.8, 18.17], [-12.53, -0.09, 18.28], [-10.51, -1.76, 18.45], [-3.74, 1.18, 18.6], [-1.33, 3.55, 19.46], [-3.77, 1.44, 20.2], [-13.47, -3.06, 21.06], [-10.58, -0.04, 21.25], [-12.52, -1.8, 21.43], [-12.01, -5.7, 21.47], [-2.78, 4.1, 21.55], [-12.92, -4.4, 21.77], [-11.06, -1.4, 21.99], [-3.61, 1.25, 22.86], [-11.08, -1.18, 23.59], [-3.55, 1.33, 24.48], [-12.73, -2.6, 25.06], [-2.62, 2.57, 25.03], [-11.83, -1.24, 25.03], [-12.45, -5.22, 24.62], [-12.87, 0.0, 25.12], [-1.06, 2.78, 25.45], [-10.81, -1.1, 26.24], [-8.64, -1.36, 7.12], [-10.82, 0.56, 9.09], [-10.38, -3.37, 7.92], [-9.86, 1.62, 8.39], [-9.45, -2.02, 8.24], [-12.32, 0.99, 8.94], [-5.67, -0.98, 9.03], [-10.88, -4.57, 8.81], [-8.6, -2.53, 9.59], [-11.08, -4.13, 10.37], [-8.59, -2.14, 11.13], [-10.47, 0.84, 11.04], [-7.6, -0.87, 11.41], [-9.58, 2.24, 11.56], [-10.01, -1.7, 11.76], [-8.17, -3.45, 11.99], [-6.15, -0.51, 11.98], [-11.08, -4.92, 12.82], [-6.2, -0.19, 13.56], [-11.05, -4.66, 14.41], [-8.07, -1.73, 14.56], [-10.09, -3.4, 14.73], [-7.14, -0.44, 14.85], [-10.09, 2.52, 14.96], [-12.95, 0.85, 15.13], [-8.62, -3.06, 15.28], [-6.2, -0.68, 16.14], [-8.64, -2.8, 16.88], [-6.18, -0.42, 17.73], [-10.51, -4.33, 17.88], [-10.09, 0.84, 18.05], [-9.57, -3.04, 18.17], [-7.66, -0.09, 18.28], [-5.64, -1.76, 18.45], [-11.05, -5.66, 18.6], [-8.64, -3.29, 19.46], [-11.08, -5.4, 20.2], [-8.58, -2.96, 21.05], [-5.49, -0.09, 21.46], [-7.59, -1.71, 21.38], [-9.61, 1.23, 21.48], [-10.05, -2.61, 21.61], [-8.05, -4.29, 21.77], [-6.14, -1.45, 22.05], [-11.0, -6.05, 22.67], [-6.21, -1.34, 23.66], [-10.94, -5.62, 24.21], [-8.22, -2.55, 24.84], [-9.97, -4.35, 24.38], [-7.16, -1.34, 24.97], [-9.92, 1.79, 24.97], [-7.98, 0.06, 25.05], [-8.69, -4.02, 25.35], [-6.4, -1.4, 26.39], [-0.57, -0.11, 49.61], [-2.82, -1.09, 50.49], [-3.77, -0.44, 48.07], [-3.83, 2.18, 47.89], [-2.6, 6.43, 45.69], [-2.65, -1.22, 45.76], [-3.8, -0.43, 43.49], [-3.85, 2.17, 43.49], [-2.58, 6.41, 41.26], [-2.63, -1.25, 41.25], [-3.8, -0.43, 39.02], [-3.85, 2.17, 39.02], [-2.58, 6.41, 36.78], [-2.63, -1.25, 36.78], [-3.8, -0.43, 34.55], [-3.85, 2.17, 34.55], [-2.49, 6.38, 32.21], [-2.55, -1.23, 32.43], [-3.97, -0.41, 30.42], [-3.65, 2.19, 30.36], [-3.17, 6.29, 27.66], [-3.28, -0.97, 28.04], [-5.45, 3.31, 49.61], [-7.69, 2.33, 50.49], [-8.64, 2.98, 48.07], [-6.27, -1.24, 47.89], [-5.04, 3.0, 45.69], [-7.52, 2.2, 45.76], [-8.67, 2.99, 43.49], [-6.28, -1.25, 43.49], [-5.02, 2.99, 41.26], [-7.5, 2.17, 41.25], [-8.67, 2.99, 39.02], [-6.28, -1.25, 39.02], [-5.02, 2.99, 36.78], [-7.5, 2.17, 36.78], [-8.67, 2.99, 34.55], [-6.28, -1.25, 34.55], [-5.04, 3.03, 32.41], [-7.52, 2.18, 32.24], [-8.59, 2.99, 29.9], [-6.43, -1.26, 30.16], [-5.16, 3.49, 28.74], [-7.11, 2.12, 27.71], [-7.88, -0.11, 49.61], [-10.13, -1.09, 50.49], [-11.08, -0.44, 48.07], [-8.71, -4.66, 47.89], [-7.47, -0.42, 45.69], [-9.96, -1.22, 45.76], [-11.11, -0.43, 43.49], [-8.72, -4.67, 43.49], [-7.45, -0.43, 41.26], [-9.94, -1.25, 41.25], [-11.11, -0.43, 39.02], [-8.72, -4.67, 39.02], [-7.45, -0.43, 36.78], [-9.94, -1.25, 36.78], [-11.11, -0.43, 34.55], [-8.72, -4.67, 34.55], [-7.58, -0.44, 32.37], [-10.06, -1.26, 32.26], [-11.19, -0.47, 29.97], [-8.64, -4.7, 29.97], [-7.13, -0.53, 27.7], [-9.74, -1.39, 27.9], [-10.32, -3.53, 49.61], [-12.57, -4.51, 50.49], [-1.33, 2.98, 48.07], [-13.58, -1.24, 47.89], [-9.91, -3.84, 45.69], [-12.4, -4.64, 45.76], [-1.36, 2.99, 43.49], [-13.59, -1.25, 43.49], [-9.89, -3.85, 41.26], [-12.38, -4.67, 41.25], [-1.36, 2.99, 39.02], [-13.59, -1.25, 39.02], [-9.89, -3.85, 36.78], [-12.38, -4.67, 36.78], [-1.36, 2.99, 34.55], [-13.59, -1.25, 34.55], [-9.8, -3.87, 32.25], [-12.29, -4.67, 32.3], [-1.2, 3.03, 30.05], [-13.72, -1.23, 29.8], [-9.71, -4.02, 27.62], [-12.34, -4.76, 27.76]], "largest_force_eV_per_A": 0.02}, "notes_on_the_results": {"warnings": ["The slab of SiO₂ carries a field, by which its levels are put 0.63 eV higher at the interface than in its middle. The values are less sure for that.", "Alone, the slab of SiO₂ has states deep in its gap, as a face that isn't fully reconstructed does. Its bare levels, the dipole and the work may therefore be far from a real surface's, and so may the line-up where the crystals hardly bond.", "The slab of AlSb carries a field, by which its levels are put 0.18 eV lower at the interface than in its middle. The values are less sure for that.", "Alone, the slab of SiO₂ has rearranged, moving an atom of O by 1.9 Å. Its bare levels are that slab's, and the work is measured against it."]}, "run_times": ["structure search with the learned potential PET-MAD and D3 (250 atoms): 1,009 s on 16 vCPUs (AMD EPYC).", "r²SCAN+rVV10 potentials and edges of a bulk crystal in our DFT code, 2 runs (2 to 9 atoms): 8 s each on 16 vCPUs (AMD EPYC).", "HSE06 band edges of a bulk crystal in our DFT code, 2 runs (2 to 9 atoms): 15 to 16 s each on 16 vCPUs (AMD EPYC).", "r²SCAN+rVV10 relaxation of a slab in our DFT code, 3 runs (88 to 250 atoms): 59 to 513 s each on 16 vCPUs (AMD EPYC).", "r²SCAN+rVV10 single point of a slab in our DFT code, 3 runs (88 to 250 atoms): 48 to 357 s each on 16 vCPUs (AMD EPYC, Intel Xeon)."]}